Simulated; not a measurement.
{"property": "ideal shear strength", "host": "VSi2", "host_structure": "C40", "load": "shear on (1 1 -2 1) along [-1 2 -1 -3]", "series": ["Ideal strengths of C40 VSi2", "The ideal strength of C40 crystals in shear on (1 1 -2 1) along [-1 2 -1 -3]"], "definition": "The crystal's (1 1 -2 1) planes, whose normal is z, are sheared evenly towards [-1 2 -1 -3], which is x, with its atoms and the other five stresses relaxed. The ideal strength is the first peak of the true stress against the engineering strain, along a path that keeps the cell's periodicity and the symmetry that the load leaves. It is an upper bound for a crystal with no defects, and real ones usually fail far below it.", "method": "r²SCAN, PBEsol and RPBE each relaxed the crystal and followed its own path, in VASP 6.6.1 (a patched build), in a cell of 9 atoms with 972 k-points and Methfessel–Paxton smearing of 0.2 eV. All values are from plane waves to 600 eV and the PAW datasets V_sv_GW and Si. Stresses were corrected for the basis's Pulay stress. An optimiser of ours relaxed whatever the load's symmetry leaves free, until what was left should change the stress by about 1% or 0.02 GPa, though a point, even the peak, can be some 6% high where the crystal is about to give way. The highest point was then nudged, within that symmetry, and relaxed again more tightly. A fall of under 2% or 0.12 GPa isn't counted as a peak. The peak is the highest calculated point, so its strain can be off by half a step, and its stress can be about 2% low. The runs had no spin, and at the highest stress a start from parallel moments found no lower state. r²SCAN's path was tested near its highest stress, and further back if it was unstable there. The test took the phonons by finite displacements (Phonopy), at Γ alone, and long waves in every direction from the elastic constants under that stress. It misses instabilities at other wavevectors, and any that has healed by that strain. Wavevectors are in the conventional cell's reciprocal vectors. There is no spin–orbit coupling, zero-point motion or temperature.", "known_errors": "On the cases calculated so far, the main method missed its check against published measurements, most of them taken from abstracts or at second hand: a crystal's lowest limit in shear differed from the stress at an indenter's first pop-in by 38% (1.9 GPa) at the median of 22 crystals, and was the higher in 12, and the order was right in 83% of the pairs whose measurements differ by over 30%. In a sample of cases, a finer k-mesh with less smearing moved most peaks by under 1%, but several metals' by up to 7%. Where a curve pauses, the mesh can also decide whether that pause counts as the first peak, and so change the value severalfold. Single points in a second code, our DFT code, on the same structures gave most peak stresses within 2%, and all over 1 GPa within 6%. A metal's first slope is less certain than its peak. ", "peak_stress_GPa": {"r2SCAN": 23.1, "PBEsol": 22.5, "RPBE": 20.1}, "agreement": "The methods span 3 GPa, or 14% of their mean size.", "strain_at_the_peak_percent": {"r2SCAN": 21.0, "PBEsol": 21.0, "RPBE": 21.0}, "how_the_path_ends": {"r2SCAN, PBEsol and RPBE": "The stress passes through a smooth peak."}, "earlier_instability": "In r²SCAN no tested phonon or long wave is clearly unstable at a strain of 21.0%, where the stress is 100% of its highest.", "peak_stress_over_modulus_under_this_load_r2SCAN": 0.145, "unstrained_crystal": {"space_group": "P6_222 (180)", "conventional_cell_to_which_the_indices_refer": {"r2SCAN": {"a_ang": 4.531, "c_ang": 6.324, "gamma": 120.0}, "PBEsol": {"a_ang": 4.525, "c_ang": 6.324, "gamma": 120.0}, "RPBE": {"a_ang": 4.589, "c_ang": 6.397, "gamma": 120.0}}, "modulus_under_this_load_from_the_elastic_constants_r2SCAN_GPa": 159, "the_same_from_a_parabola_through_the_path's_first_three_points_r2SCAN_GPa": 159, "structure_r2SCAN": {"cell_ang": [[-1.32, -3.774, 2.133], [2.639, 3.003, 2.133], [-5.14, 3.003, 2.133]], "atoms_ang": ["V -3.230 -0.385 2.133", "V 0.463 2.002 1.422", "V -3.624 2.117 3.910", "Si -1.927 1.864 2.107", "Si 0.463 0.468 3.581", "Si -2.288 4.404 3.910", "Si -1.894 0.368 4.292", "Si -0.857 -0.238 1.396", "Si -4.960 -0.170 3.910"]}}, "path_r2SCAN": {"columns": ["strain_percent", "stress_GPa", "energy_meV_per_atom", "volume_change_percent", "strain_along_z_percent", "the_V–Si_bond_that_stretches_most_ang"], "rows": ["0.0 | 0.0 | 0.0 | 0.0 | 0.0 | 2.6", "1.4 | 2.22 | 1.2 | 0.1 | 0.0 | 2.615", "3.5 | 5.52 | 7.6 | 0.2 | 0.0 | 2.64", "7.0 | 10.8 | 29.9 | 0.6 | 0.2 | 2.688", "10.5 | 15.5 | 66.0 | 1.2 | 0.6 | 2.743", "14.0 | 19.4 | 113.8 | 1.9 | 1.2 | 2.809", "17.5 | 22.1 | 170.5 | 2.8 | 1.9 | 2.892", "21.0 | 23.1 | 232.5 | 4.1 | 3.0 | 3.013", "22.8 | 23.0 | 264.3 | 4.8 | 3.5 | 3.08", "24.5 | 22.1 | 295.0 | 5.8 | 4.2 | 3.171"]}, "tests_of_stability_r2SCAN": {"columns": ["strain_percent", "lowest_phonon", "stiffness_of_the_softest_long_wave_GPa"], "rows": ["21.0 | 3.56 THz at Γ | 5.0"]}, "path_PBEsol_strain_percent_and_stress_GPa": "0.0 0.01; 1.4 2.15; 3.5 5.33; 7.0 10.4; 10.5 14.9; 14.0 18.6; 17.5 21.3; 21.0 22.5; 24.5 22.1; 28.0 20.0", "path_RPBE_strain_percent_and_stress_GPa": "0.0 0.0; 1.4 1.97; 3.5 4.88; 7.0 9.48; 10.5 13.6; 14.0 16.9; 17.5 19.2; 21.0 20.1; 24.5 19.5", "at_the_highest_stress_r2SCAN": {"space_group": "P1 (1)", "stresses_xx_yy_zz_yz_xz_xy_GPa_tension_positive": [0.04, 0.01, 0.0, 0.02, 23.1, -0.01], "bonds_in_the_cell_with_their_lengths_unstrained_and_here_ang": ["1 V–Si: 2.60 to 3.01", "1 V–Si: 2.65 to 3.06", "1 V–Si: 2.65 to 3.04", "1 V–Si: 2.60 to 2.98", "1 V–Si: 2.60 to 2.97", "1 V–Si: 2.60 to 2.94", "1 Si–Si: 2.55 to 2.75", "31 more sets", "1 Si–Si: 2.46 to 2.37", "1 V–Si: 2.49 to 2.39", "1 Si–Si: 2.46 to 2.34"], "new_neighbours_ang": ["1 Si–Si: 2.76", "1 Si–Si: 2.77", "1 V–V: 2.81"], "structure": {"cell_ang": [[-0.887, -3.748, 2.196], [3.113, 3.048, 2.196], [-4.731, 3.048, 2.196]], "atoms_ang": ["V -2.841 -0.333 2.126", "V 0.803 2.054 1.493", "V -2.845 2.152 4.047", "Si -1.578 1.893 2.027", "Si 1.255 0.577 3.666", "Si -1.556 4.402 4.045", "Si -1.000 0.480 4.403", "Si -0.466 -0.194 1.541", "Si -4.163 -0.111 4.100"]}}, "run_times": ["r²SCAN relaxation of the crystal, in VASP (9 atoms): 629 s on 32 vCPUs (AMD EPYC).", "r²SCAN relaxations along the path, in VASP, 3 runs (9 atoms): 1,420 to 1,928 s each on 32 vCPUs (AMD EPYC).", "r²SCAN single point at the peak, and a trial of moments, in VASP (9 atoms): 1,139 s on 32 vCPUs (Intel Xeon).", "r²SCAN phonons and stiffness of the unstrained crystal, in VASP (36 atoms): 6,319 s on 32 vCPUs (AMD EPYC).", "r²SCAN phonons and stiffness of the strained crystal, in VASP (9 atoms): 10,119 s on 32 vCPUs (AMD EPYC).", "PBEsol relaxation of the crystal, in VASP (9 atoms): 91 s on 32 vCPUs (AMD EPYC).", "PBEsol relaxations along the path, in VASP, 2 runs (9 atoms): 805 to 1,332 s each on 32 vCPUs (AMD EPYC, Intel Xeon).", "RPBE relaxation of the crystal, in VASP (9 atoms): 88 s on 32 vCPUs (Intel Xeon).", "RPBE relaxations along the path, in VASP, 2 runs (9 atoms): 1,099 to 1,275 s each on 32 vCPUs (AMD EPYC)."]}